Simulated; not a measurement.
{"property": "local vibrational modes of a defect", "host": "hexagonal La₂O₃", "formula": "La2O3", "defect": "F on a site of O paired with Si on a site of La", "symbol": "F_O–Si_La", "charge": "0", "space_group_of_the_host": "P-3m1", "series": ["Local modes of Si on a site of La paired with another defect, in hexagonal La₂O₃", "Local modes of F_O–Si_La in hexagonal La₂O₃, by charge", "Local modes of F_O–Si_La(0) across hosts"], "method": "Every value is calculated by DFT, and not measured, in the plane-wave PAW program VASP 6.6.1, and is in the meta-GGA r²SCAN unless it's under another method's name. The cell has 70 sites, on the lattice of r²SCAN in our DFT code, with one mean-value k-point, a cutoff of 500 eV and the PAW files F_GW_new, La_GW, O_GW_new and Si. Each run began with a rough one in PBEsol. The form and spin that it starts from were the lowest at this charge in HSE06, in a search of many sites, shapes and spins in our DFT code, on an earlier build, in which this charge is stable for some Fermi levels. That leaves out states whose carrier spreads into the host's bands. Such a search misses a lower form in about 4% of cases. r²SCAN relaxed that start, and moved each light atom (Si#1 and F#2) by ±0.02 Å along three axes. The other force constants began as the perfect supercell's in r²SCAN, with guessed springs for new bonds. Those that a local mode needs were then calculated, by further moves along it, until at least 95% of it lay along calculated moves. That analysis is by our own code. To compare methods, the screened hybrid HSE06 and the GGAs PBEsol and RPBE were each set to relax the defect in that cell, and to move it there along the highest of those modes, up to three (only the highest of a degenerate set), allowing for a small change in their shape. All keep that one lattice. Each method's own would change its values. There is no dispersion term, spin–orbit coupling, temperature or zero-point expansion of the lattice.", "lab_check": "For modes of heavier atoms, r²SCAN passed a check against 45 measured lines in semiconductors, with none in an oxide. It found no mode for one. Its harmonic values of the rest were 2.0% off on average and 9% at worst, and its changes between defects in one host were 8% off, with the right sign in 269 of the 270 that were over 3%. HSE06 was about 2% off, and PBEsol and RPBE 3 to 4% too low. Over both H and heavier atoms, 45 isotope shifts were 4.6% off. Most of the measured lines were read in abstracts, reviews and tables, and no mode in a gap of the host's bands was among them.", "known_error": "In 95 defects in oxides, nitrides and other crystals with wide gaps, a cell of about twice this size changed local modes by 0.5% on average and 2.6% at most, but for one that relaxed otherwise. A 2×2×2 k-mesh changed those of about 120 defects by 0.2% on average and 3% at most. Harder PAW files at 950 eV changed 115 defects' modes by 0.5% on average and 7% at most. Moving every atom changed three defects' by at most 0.2%. A mode near a band's edge can count as local in one cell and not in another, and one can be missed if it's weakly localised, above all in a gap, or if it lies mostly on a displaced neighbour. Under 1,000 cm⁻¹ HSE06's values, which come from its forces, are now and then rough. ", "definitions": "A local mode here lies outside the perfect crystal's phonon bands (over 1% above their top, or in a gap and 2.5% clear of them), and has at least 30% of its kinetic energy on the light atoms and their neighbours. The defect's other atoms may have modes of their own, which are given apart, and only where they were calculated and lie over 2% above the bands. The point group is that of the atoms within about 3 Å of the defect, to 0.05 Å. Modes that it makes degenerate are given as one, at their mean, since the cell's shape and its k-points can split them, and can lower the point group too. Wavenumbers are harmonic unless they're called anharmonic, and are for each element's commonest isotope. Whether a mode shows in infrared absorption or Raman scattering isn't calculated. A light atom's force constants and own wavenumbers are with every other atom held, along its three principal axes, and aren't lines of a spectrum. Its quartiles are those of the wavenumbers among which its kinetic energy along that axis is shared once all atoms move. Inside the host's bands these are rough, since they rest mostly on the perfect crystal's force constants, and are no sharp lines. A small v is a vacancy.", "notes": ["In the run with a net spin of 2 μB the energy stopped changing before the density was self-consistent, so that energy is rough."], "structure_in_r²SCAN": {"shape": "One Si lies 0.95 Å from a 7-fold site of La, with 3 O at 1.73 to 1.80 Å. One F lies on a 4-fold site of O, with 3 La at 2.45 to 2.50 Å and 3 O at 2.81 to 3.08 Å. Those two atoms are 3.32 Å apart. Of the host's other atoms, these have drawn together: O–La from 3.68 to 2.75 Å.", "point_group": "C1, but within 0.15 Å of Cs", "atoms_Å": {"Si#1": "0.000 0.000 0.000", "F#2": "2.714 1.547 -1.116", "O#3": "-0.923 1.103 -0.954", "O#4": "0.477 -1.353 -0.963", "O#5": "-1.333 -0.783 0.924", "La#6": "2.634 3.868 -0.349", "La#7": "4.744 0.382 -0.348", "La#8": "2.788 1.599 -3.611", "O#9": "4.686 0.472 -2.797", "O#10": "2.691 3.795 -2.813", "O#11": "0.791 0.479 -3.683"}, "largest_force_left_eV/Å": 0.008}, "electrons_in_r²SCAN": {"net_spin_μB": 0, "least_gap_within_one_spin_at_the_k_point_eV": 2.12, "energies_of_other_net_spins_above_it_unrelaxed_eV": {"2 μB": 2.38}}, "top_of_the_host's_phonon_bands_in_r²SCAN": "552 cm⁻¹, from the force constants of a perfect cell of 120 sites. Those lack the long-range field of the longest longitudinal optical waves, which may lie higher, or in a gap. Without that field a gap among the optical bands can also close, and a mode in it then isn't listed.", "local_modes": [{"r²SCAN_wavenumber_cm⁻¹": 669, "degeneracy": 1, "lies": "21% above the host's phonon bands", "shares_of_its_kinetic_energy": {"O#4": 0.32, "O#3": 0.29, "Si#1": 0.28, "O#5": 0.04}, "moves_for_a_longest_of_1": {"Si#1": "0.26 0.16 0.64", "O#3": "-0.50 0.52 -0.63", "O#4": "0.22 -0.72 -0.66", "O#5": "-0.31 -0.18 0.08", "O#11": "-0.08 -0.05 0.02"}, "changes_of_bonds_with_those_moves": {"Si#1–O#3": 1.34, "Si#1–O#4": 1.4, "Si#1–O#5": 0.29}, "direction_of_Si#1's_move": "26° from the c axis", "isotopes_in_r²SCAN": [{"change": "³⁰Si in place of ²⁸Si at Si#1", "wavenumber_cm⁻¹": 663, "shift_cm⁻¹": -6.2}], "by_method_cm⁻¹": {"r²SCAN": 669, "HSE06": 682, "PBEsol": 630, "RPBE": 639}, "methods'_range_as_%_of_their_mean": 8.0}, {"r²SCAN_wavenumber_cm⁻¹": 663, "degeneracy": 1, "lies": "20% above the host's phonon bands", "shares_of_its_kinetic_energy": {"Si#1": 0.4, "O#3": 0.26, "O#4": 0.24}, "moves_for_a_longest_of_1": {"Si#1": "0.47 -0.80 0.02", "O#3": "-0.51 0.63 -0.59", "O#4": "-0.29 0.72 0.57", "O#5": "-0.04 0.07 0.00", "O#11": "-0.13 0.22 0.00"}, "changes_of_bonds_with_those_moves": {"Si#1–O#3": 1.77, "Si#1–O#4": -1.7}, "direction_of_Si#1's_move": "89° from the c axis", "isotopes_in_r²SCAN": [{"change": "³⁰Si in place of ²⁸Si at Si#1", "wavenumber_cm⁻¹": 655, "shift_cm⁻¹": -8.8}], "by_method_cm⁻¹": {"r²SCAN": 663, "HSE06": 666, "PBEsol": 622, "RPBE": 631}, "methods'_range_as_%_of_their_mean": 6.7}], "light_atoms_in_r²SCAN": [{"atom": "Si#1", "neighbours_Å": {"O#3": 1.726, "O#4": 1.728, "O#5": 1.801}, "principal_axes": [{"axis": "-0.54 0.84 -0.06", "force_constant_eV/Å²": 23.3, "own_wavenumber_cm⁻¹": 476, "quartiles_cm⁻¹": [250, 350, 660]}, {"axis": "-0.42 -0.32 -0.85", "force_constant_eV/Å²": 21.7, "own_wavenumber_cm⁻¹": 459, "quartiles_cm⁻¹": [240, 430, 670]}, {"axis": "0.73 0.43 -0.53", "force_constant_eV/Å²": 13.9, "own_wavenumber_cm⁻¹": 367, "quartiles_cm⁻¹": [190, 310, 470]}]}, {"atom": "F#2", "neighbours_Å": {"La#6": 2.446, "La#7": 2.464, "La#8": 2.497, "O#9": 2.806, "O#10": 2.817}, "principal_axes": [{"axis": "-0.48 0.88 0.03", "force_constant_eV/Å²": 6.32, "own_wavenumber_cm⁻¹": 301, "quartiles_cm⁻¹": [270, 290, 310]}, {"axis": "-0.20 -0.07 -0.98", "force_constant_eV/Å²": 4.63, "own_wavenumber_cm⁻¹": 258, "quartiles_cm⁻¹": [200, 250, 270]}, {"axis": "0.85 0.48 -0.21", "force_constant_eV/Å²": 3.23, "own_wavenumber_cm⁻¹": 215, "quartiles_cm⁻¹": [180, 220, 230]}]}], "bonds_by_method_Å": {"mean from Si#1 to O#3 and O#4": {"r²SCAN": 1.727, "HSE06": 1.727, "PBEsol": 1.748, "RPBE": 1.747}, "mean from F#2 to La#6, La#7 and La#8": {"r²SCAN": 2.469, "HSE06": 2.466, "PBEsol": 2.461, "RPBE": 2.488}}, "host_crystal": {"primitive_cell_Å": ["3.9352 0.0000 0.0000", "-1.9676 3.4080 0.0000", "0.0000 0.0000 6.1270"], "supercell_matrices": {"70 sites": [[2, -1, 0], [-1, -3, -1], [1, 3, -1]]}}, "run_times": ["r²SCAN relaxation, force constants and local modes, in VASP, in the small cell (70 atoms): 7,965 s on 16 vCPUs (Intel Xeon).", "HSE06 relaxation and displacements, in VASP, in the small cell (70 atoms): 5,316 s on 32 vCPUs (Intel Xeon).", "PBEsol relaxation and displacements, in VASP, in the small cell (70 atoms): 2,251 s on 16 vCPUs (AMD EPYC).", "RPBE relaxation and displacements, in VASP, in the small cell (70 atoms): 2,478 s on 16 vCPUs (AMD EPYC).", "r²SCAN single point at another spin, in VASP, in the small cell (70 atoms): 339 s on 16 vCPUs (AMD EPYC)."]}